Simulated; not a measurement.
{"formula": "Y3AgSnS7", "space_group": "P6_3", "property": "orbital make-up of the electronic states", "method": {"name": "r²SCAN, with Löwdin's projections of the states", "program": "our DFT code", "known_error": "In our tests on 61 crystals, our DFT code and VASP agreed within 0.05 eV on a centre and 1 point on a share nine times in ten, but another choice of orbitals often changes a share by 10 to 60% of itself, and typically moves a centre by 0.1 eV, or by 0.3 for an early metal's d and 0.7 for a metal's p."}, "notes": ["Our DFT code projects the states on free atoms' orbitals, made orthogonal by Löwdin's method, and our own script averages over energy, so counts and shares are approximate.", "A shell's centre is the mean energy of the middle 80% of its filled states, over all its element's atoms, and its marks are the means around their 10% and 90% points. Its count includes its share of the bonds, so a formally empty shell has one too.", "Energies are from the valence-band top, and states are counted down to −12 eV, or −17 for Y 4d, Sn 5s, Sn 5p and S 3p. A shell may have gaps between its marks, so its centre is a mean and needn't be a level. Weight in a distant band can pull a mark far out, and the centre too.", "The shares of the highest filled and the lowest empty state are means over any states that are degenerate with them. Those within 0.3 eV can differ, since a flatter band nearby can outweigh that state.", "The rest of the states lies in shells that aren't named, such as most elements' outer s, or in no orbital, as between the atoms. Most metals' empty p shells aren't projected on, so their neighbours' counts and shares take in part of that weight.", "The d shell of Y is wide enough to take in part of the neighbours' states, so its weight in the filled states can be too high.", "These states are calculated without spin–orbit coupling, which would split Sn 5p.", "The remaining notes are on the crystal's structure and ground state.", "r²SCAN puts Cu's and Ag's filled d levels too high, so such a compound's gap is typically 0.6 to 1.1 eV too narrow, and can close."], "structure": {"cell": {"a": 9.785, "c": 6.264}, "sites": [["Ag", "2a", 0, 0, 0], ["Y", "6c", 0.1535, 0.3628, 0.2445], ["Sn", "2b", "1/3", "2/3", 0.806], ["S", "2b", "1/3", "2/3", 0.4247], ["S", "6c", 0.0847, 0.5626, -0.0108], ["S", "6c", 0.1223, 0.2717, 0.661]], "relaxed_in": "r²SCAN", "starting_structure": "a guess, made by putting other elements into another crystal's structure, and relaxing or resizing it with learned potentials"}, "values": {"filled_shells": {"Ag 4d": {"electrons_per_atom": 9.8, "centre_eV": -3.49, "lower_mark_eV": -4.5, "upper_mark_eV": -1.2}, "Y 4d": {"electrons_per_atom": 1.7, "centre_eV": null, "lower_mark_eV": null, "upper_mark_eV": -1.0}, "Sn 5s": {"electrons_per_atom": 1.2, "centre_eV": -8.47, "lower_mark_eV": -13.6, "upper_mark_eV": -5.1}, "Sn 5p": {"electrons_per_atom": 1.9, "centre_eV": null, "lower_mark_eV": null, "upper_mark_eV": -2.0}, "S 3p": {"electrons_per_atom": 4.7, "centre_eV": -2.43, "lower_mark_eV": -4.5, "upper_mark_eV": -0.7}}, "shares_within_0.3_eV_of_the_valence_band_top_percent": {"S 3p": 72, "Ag 4d": 18, "Y 4d": 6, "the rest": 3}, "shares_within_0.3_eV_of_the_conduction_band_bottom_percent": {"S 3p": 35, "Sn 5s": 28, "Y 4d": 23, "Sn 5p": 3, "the rest": 11}, "shares_of_the_highest_filled_state_percent": {"S 3p": 75, "Ag 4d": 17, "Y 4d": 5, "the rest": 3}, "shares_of_the_lowest_empty_state_percent": {"S 3p": 31, "Sn 5s": 28, "Y 4d": 24, "Sn 5p": 4, "the rest": 13}}, "ground_state": {"method": "r²SCAN", "program": "our DFT code", "energy_above_hull_meV_per_atom": 41, "magnetic_order": "none"}, "notes_on_the_results": {"notes": ["Part of Y 4d lies far down, among the s bands, which pull its lower mark down to −11.8 eV, and can pull its centre too, which comes out at −3.55 eV, so neither is given as a value.", "Part of Sn 5p lies far down, among the s bands, which pull its lower mark down to −12.6 eV, and can pull its centre too, which comes out at −6.17 eV, so neither is given as a value."]}, "run_times": {"this_property": ["Our DFT code, r²SCAN single point with density of states (24 atoms, 36 k-points, 441-point k-mesh for the density of states): 58 s on 16 vCPUs (AMD EPYC)."]}}